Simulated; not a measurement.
{"material": "Im-3m Cs(110) on P4/nmm LaCuOSe(100)", "family": "metals on semiconductors and insulators", "design": {"substrate": "LaCuOSe", "film": "Cs", "fit": 1}, "method": "One abrupt interface between two stoichiometric slabs in vacuum, at 0 K, with the film strained to the substrate. Indices are on the axes of each space group's standard setting. Each crystal was relaxed beforehand in r²SCAN+rVV10 in VASP. The learned potential PET-MAD ranked its faces and endings, and with D3 chose the arrangement, and but for magnetic metals and some other magnets set the film's thinning and inner displacements and each slab's far face, which DFT holds as they are. r²SCAN+rVV10 in our DFT code (PAW, 480 eV, dipole correction) relaxed up to 6 Å on each side of the interface, and the same atoms of each slab alone, for up to three pairs of endings. The values are those of the pair with the highest work of separation less the cost of its two cuts, which is the potential's less what the bare slabs gain in DFT. Band edges are those of the unstrained bulk crystals in HSE06, plus any spin–orbit shift from r²SCAN in VASP, lined up by the atoms' potentials in each slab's middle, and followed to the interface along any field there.", "check_against_measurements": {"summary": "The barriers were compared with published measurements on 249 pairs, whatever face was measured and with a pair's two barriers related by its measured gap, and were 0.45 eV off for electrons and 0.53 for holes (root mean square), with the largest misses on wide gaps. Their differences between two substrates under one metal beat predicting none, though for electrons only narrowly without the gaps of over 5 eV, but those between two metals on one substrate didn't: they were 0.44 eV off against 0.38, though 70% of those measured at 0.2 eV or more had the right sign. The works were compared with those of 62 pairs, mostly from liquid drops on ceramics or glass and then raised by 28% (the median by which the solid metals' calculated surface energies exceed their liquids' measured surface tensions), and were 0.76 J/m² too high on average, most of all on nitrides, SiC and diamond, and their differences were worse than predicting none (1.04 against 0.54 J/m²). The dipole is unchecked. Where two metals' barriers were calculated to differ by 0.65 eV or more, the measured difference was typically a third of that, so a ranking of metals is the calculation's, and may not hold in real contacts. The 25 electron barriers that were calculated at 0.6 eV or less, with 1.5 eV or more for holes, were 0.5 eV too low on average. About a fifth of the library was added after this comparison: most of its magnets, ordered alloys and semimetals, every crystal of over 24 atoms, and those with Pr, Nd or a noble gas. Eleven electron barriers with those metals, seven of them Cr's, were then 0.77 eV off, or 0.43 without Cr on BN, which was 2.2 eV too low. Three more were stopped unfinished.", "properties": {"electron barrier": {"bar": "missed, with an error in a change of substrate of 0.63 eV, against a bar of 0.40 and 1.31 for predicting no change", "least_change_taken_as_resolved": "0.65 eV"}, "hole barrier": {"bar": "missed, with an error in a change of substrate of 0.80 eV, against a bar of 0.40 and 1.71 for predicting no change", "least_change_taken_as_resolved": "0.8 eV"}}, "failed": {"a barrier's change between two metals on one substrate": "an error of 0.44 eV, against a bar of 0.40 and 0.38 for predicting no change", "work of separation": "an error in a change of 1.04 J/m², against a bar of 0.45 and 0.54 for predicting no change"}}, "known_limit": "Against measurements of liquid metals on crystals with a gap, this method's works of separation did worse than predicting no change. They are those of ideal, clean faces, and can be many times the measured ones, above all on diamond, SiC and nitrides.", "warnings": ["Nothing tests how far the two crystals would react in time, or whether this interface could be grown. Other faces, endings or oxygen contents can give very different values."], "substrate": {"formula": "LaCuOSe", "space_group": "P4/nmm", "lattice_lengths_A": [4.043, 4.043, 8.748], "face": "(100)", "cells_in_the_ending": 1, "outer_planes_before_relaxing": "LaCuOSe, LaCuOSe at 2.0 Å", "on_the_relaxed_bare_face": "each element's outermost atom lies at a depth of 0.0 Å for Se, 0.0 Å for O, 0.2 Å for La and 0.7 Å for Cu", "hse06_gap_eV": 2.62, "r2scan_rvv10_gap_without_spin_orbit_coupling_eV": 1.82, "spin_orbit_coupling_included": true, "bare_ionisation_energy_eV": 4.31, "bare_electron_affinity_eV": 1.68}, "film": {"formula": "Cs", "space_group": "Im-3m", "lattice_lengths_A": [6.161, 6.161, 6.161], "face": "(110)", "cells_in_the_ending": 1, "outer_planes_before_relaxing": "Cs, Cs at 4.4 Å", "note": "The lattice lengths are the unstrained crystal's, and the bare levels the strained film's.", "bare_work_function_eV": 2.15}, "fit": "4 cells of Cs(110) on 3 of LaCuOSe(100), with [1-10] along [001], in 106.1 Å² and 120 atoms; the film is strained by +0.4% and −1.6% in the plane and +0.3% along its normal", "values": {"electron_barrier_eV": 0.67, "hole_barrier_eV": 1.96, "work_of_separation_J_per_m2": 0.46, "shortest_distance_across_A": 2.96, "interface_dipole_eV": -0.2}, "standard_errors": {}, "definitions": {"electron_barrier_eV": "The substrate's conduction edge less the Fermi level.", "hole_barrier_eV": "The Fermi level less the substrate's valence edge.", "work_of_separation_J_per_m2": "The energy to part the interface into two relaxed slabs, with the film still strained.", "shortest_distance_across_A": "The shortest distance between an atom of the substrate and one of the film.", "interface_dipole_eV": "How far joining raises the film's levels against the substrate's, from where a common vacuum level puts them."}, "search": ["the learned potential PET-MAD, with D3's dispersion, relaxed 32 placings, and has a work of separation of 0.51 J/m² for this one", "LaCuOSe ends, before relaxing and in one cell of its face, in LaCuOSe, LaCuOSe at 2.0 Å"], "other_endings": [], "bonding": "shortest distance across 2.96 Å (Cs–O, the film's atom first); contacts within 1.17 times their covalent radii and 0.7 Å of both atoms' shortest: Cs–O 1.9 per nm² at 2.96 Å, Cs–Se 4.7 per nm² at 3.50–3.71 Å, Cs–Cu 2.8 per nm² at 3.62–4.19 Å, Cs–La 0.9 per nm² at 4.25 Å", "structure": {"cell_A": [[0.0, 8.748, 0.0], [-12.128, 0.0, 0.0], [0.0, 0.0, 40.96]], "symbols": "La Cu O Se La Cu O Se La Cu O Se La Cu O Se La Cu O Se La Cu O Se La Cu O Se La Cu O Se La Cu O Se La Cu O Se La Cu O Se La Cu O Se La Cu O Se La Cu O Se La Cu O Se La Cu O Se La Cu O Se La Cu O Se La Cu O Se La Cu O Se La Cu O Se La Cu O Se La Cu O Se La Cu O Se La Cu O Se La Cu O Se La Cu O Se Cs Cs Cs Cs Cs Cs Cs Cs Cs Cs Cs Cs", "substrate_atoms": 108, "positions_from_the_learned_potential_A": [[-6.06, 2.94, 6.86], [-8.08, 8.45, 7.21], [-8.08, 3.96, 6.68], [-6.06, 7.38, 6.61], [-8.08, 5.52, 8.54], [-6.06, 8.58, 8.8], [-6.06, 4.32, 8.64], [-8.08, 1.45, 8.85], [-6.06, 3.16, 10.77], [-8.08, 8.65, 10.79], [-8.08, 4.39, 10.69], [-6.06, 7.19, 10.78], [-8.09, 5.61, 12.76], [-6.06, 0.0, 12.76], [-6.06, 4.37, 12.76], [-8.09, 1.47, 12.76], [-6.06, 3.14, 14.78], [-8.09, 0.0, 14.78], [-8.09, 4.37, 14.78], [-6.06, 7.28, 14.78], [-8.09, 5.61, 16.8], [-6.06, 0.0, 16.8], [-6.06, 4.37, 16.8], [-8.09, 1.47, 16.8], [-6.06, 3.12, 18.74], [-8.09, 8.62, 18.68], [-8.08, 4.36, 18.87], [-6.07, 7.17, 18.87], [-8.09, 5.5, 20.93], [-6.06, 8.55, 20.83], [-6.06, 4.32, 20.91], [-8.07, 1.39, 20.73], [-6.07, 2.88, 22.62], [-8.07, 8.55, 22.54], [-8.09, 3.97, 22.95], [-6.05, 7.48, 23.16], [-2.02, 2.94, 6.86], [-4.04, 8.45, 7.21], [-4.04, 3.96, 6.68], [-2.02, 7.38, 6.61], [-4.04, 5.52, 8.54], [-2.01, 8.58, 8.8], [-2.02, 4.32, 8.64], [-4.04, 1.45, 8.85], [-2.02, 3.16, 10.77], [-4.04, 8.65, 10.79], [-4.04, 4.39, 10.69], [-2.02, 7.19, 10.78], [-4.04, 5.61, 12.76], [-2.02, 0.0, 12.76], [-2.02, 4.37, 12.76], [-4.04, 1.47, 12.76], [-2.02, 3.14, 14.78], [-4.04, 0.0, 14.78], [-4.04, 4.37, 14.78], [-2.02, 7.28, 14.78], [-4.04, 5.61, 16.8], [-2.02, 0.0, 16.8], [-2.02, 4.37, 16.8], [-4.04, 1.47, 16.8], [-2.02, 3.12, 18.74], [-4.04, 8.62, 18.68], [-4.05, 4.37, 18.88], [-2.02, 7.15, 18.85], [-4.04, 5.5, 20.94], [-2.04, 8.57, 20.76], [-2.03, 4.3, 20.91], [-4.05, 1.39, 20.72], [-2.01, 2.84, 22.62], [-4.04, 8.57, 22.54], [-4.03, 3.97, 22.95], [-1.99, 7.5, 23.04], [-10.11, 2.94, 6.86], [-12.12, 8.45, 7.21], [-12.13, 3.96, 6.68], [-10.1, 7.38, 6.61], [-12.13, 5.52, 8.54], [-10.1, 8.58, 8.8], [-10.11, 4.32, 8.64], [-12.12, 1.45, 8.85], [-10.11, 3.16, 10.77], [-12.12, 8.65, 10.79], [-12.13, 4.39, 10.69], [-10.1, 7.19, 10.78], [0.0, 5.61, 12.76], [-10.11, 0.0, 12.76], [-10.11, 4.37, 12.76], [0.0, 1.47, 12.76], [-10.11, 3.14, 14.78], [0.0, 0.0, 14.78], [0.0, 4.37, 14.78], [-10.11, 7.28, 14.78], [0.0, 5.61, 16.8], [-10.11, 0.0, 16.8], [-10.11, 4.37, 16.8], [0.0, 1.47, 16.8], [-10.1, 3.12, 18.74], [-0.0, 8.6, 18.67], [-12.13, 4.36, 18.87], [-10.11, 7.15, 18.84], [-12.12, 5.48, 20.96], [-10.06, 8.58, 20.75], [-10.09, 4.3, 20.9], [-12.12, 1.43, 20.66], [-10.12, 2.86, 22.62], [-12.11, 8.58, 22.38], [-12.13, 3.92, 22.89], [-10.13, 7.44, 22.99], [-12.07, 0.42, 34.35], [-2.98, 0.42, 29.98], [-12.09, 7.99, 25.89], [-2.98, 4.79, 34.35], [-6.01, 4.79, 29.98], [-3.71, 5.56, 25.35], [-6.01, 0.42, 34.35], [-9.04, 0.42, 29.98], [-5.9, 0.6, 26.2], [-9.04, 4.79, 34.35], [-12.07, 4.79, 29.98], [-8.32, 5.6, 25.34]], "relaxed_positions_A": [[-6.06, 2.94, 6.86], [-8.08, 8.45, 7.21], [-8.08, 3.96, 6.68], [-6.06, 7.38, 6.61], [-8.08, 5.52, 8.54], [-6.06, 8.58, 8.8], [-6.06, 4.32, 8.64], [-8.08, 1.45, 8.85], [-6.06, 3.16, 10.77], [-8.08, 8.65, 10.79], [-8.08, 4.39, 10.69], [-6.06, 7.19, 10.78], [-8.09, 5.61, 12.76], [-6.06, 0.0, 12.76], [-6.06, 4.37, 12.76], [-8.09, 1.47, 12.76], [-6.06, 3.14, 14.78], [-8.09, 0.0, 14.78], [-8.09, 4.37, 14.78], [-6.06, 7.28, 14.78], [-8.09, 5.61, 16.8], [-6.06, 0.0, 16.8], [-6.06, 4.37, 16.8], [-8.09, 1.47, 16.8], [-6.06, 3.15, 18.8], [-8.09, 8.68, 18.77], [-8.08, 4.39, 18.86], [-6.06, 7.24, 18.83], [-8.09, 5.55, 20.97], [-6.06, 8.59, 20.87], [-6.06, 4.33, 20.9], [-8.06, 1.46, 20.76], [-6.06, 3.0, 22.74], [-8.07, 8.59, 22.59], [-8.09, 4.11, 22.92], [-6.06, 7.34, 23.02], [-2.02, 2.94, 6.86], [-4.04, 8.45, 7.21], [-4.04, 3.96, 6.68], [-2.02, 7.38, 6.61], [-4.04, 5.52, 8.54], [-2.01, 8.58, 8.8], [-2.02, 4.32, 8.64], [-4.04, 1.45, 8.85], [-2.02, 3.16, 10.77], [-4.04, 8.65, 10.79], [-4.04, 4.39, 10.69], [-2.02, 7.19, 10.78], [-4.04, 5.61, 12.76], [-2.02, 0.0, 12.76], [-2.02, 4.37, 12.76], [-4.04, 1.47, 12.76], [-2.02, 3.14, 14.78], [-4.04, 0.0, 14.78], [-4.04, 4.37, 14.78], [-2.02, 7.28, 14.78], [-4.04, 5.61, 16.8], [-2.02, 0.0, 16.8], [-2.02, 4.37, 16.8], [-4.04, 1.47, 16.8], [-2.03, 3.14, 18.79], [-4.03, 8.68, 18.77], [-4.04, 4.39, 18.86], [-2.02, 7.21, 18.78], [-4.03, 5.55, 20.97], [-2.12, 8.61, 20.74], [-2.03, 4.3, 20.9], [-4.07, 1.46, 20.75], [-2.05, 2.93, 22.73], [-4.05, 8.58, 22.58], [-4.03, 4.11, 22.92], [-1.98, 7.39, 22.9], [-10.11, 2.94, 6.86], [-12.12, 8.45, 7.21], [-12.13, 3.96, 6.68], [-10.1, 7.38, 6.61], [-12.13, 5.52, 8.54], [-10.1, 8.58, 8.8], [-10.11, 4.32, 8.64], [-12.12, 1.45, 8.85], [-10.11, 3.16, 10.77], [-12.12, 8.65, 10.79], [-12.13, 4.39, 10.69], [-10.1, 7.19, 10.78], [0.0, 5.61, 12.76], [-10.11, 0.0, 12.76], [-10.11, 4.37, 12.76], [0.0, 1.47, 12.76], [-10.11, 3.14, 14.78], [0.0, 0.0, 14.78], [0.0, 4.37, 14.78], [-10.11, 7.28, 14.78], [0.0, 5.61, 16.8], [-10.11, 0.0, 16.8], [-10.11, 4.37, 16.8], [0.0, 1.47, 16.8], [-10.1, 3.14, 18.79], [-0.0, 8.67, 18.8], [-12.13, 4.38, 18.86], [-10.11, 7.21, 18.78], [-12.13, 5.46, 21.0], [-9.99, 8.61, 20.74], [-10.09, 4.3, 20.9], [-12.12, 1.52, 20.69], [-10.07, 2.93, 22.73], [-12.12, 8.46, 22.16], [-12.13, 3.93, 22.9], [-10.13, 7.39, 22.89], [-12.09, 0.47, 34.51], [-3.0, 0.47, 30.14], [-12.11, 8.54, 25.77], [-3.0, 4.85, 34.51], [-6.03, 4.85, 30.14], [-3.65, 5.64, 25.43], [-6.03, 0.47, 34.51], [-9.06, 0.47, 30.14], [-6.03, 0.52, 26.18], [-9.06, 4.85, 34.51], [-12.1, 4.85, 30.14], [-8.45, 5.65, 25.43]], "largest_force_eV_per_A": 0.075}, "run_times": ["structure search with the learned potential PET-MAD and D3 (120 atoms): 188 s on 16 vCPUs (AMD EPYC).", "r²SCAN+rVV10 potentials and edges of a bulk crystal in our DFT code (8 atoms): 5 s on 16 vCPUs (AMD EPYC).", "HSE06 band edges of a bulk crystal in our DFT code (8 atoms): 14 s on 16 vCPUs (Intel Xeon).", "r²SCAN+rVV10 relaxation of a slab in our DFT code, 3 runs (12 to 120 atoms): 33 to 7,960 s each on 16 vCPUs (Intel Xeon).", "r²SCAN+rVV10 single point of a slab in our DFT code (120 atoms): 1,276 s on 60 vCPUs (Intel Xeon).", "r²SCAN+rVV10 relaxation of a slab in our DFT code (108 atoms): 259 s on 16 vCPUs (Intel Xeon).", "r²SCAN+rVV10 single point of a slab in our DFT code (108 atoms): 264 s on 16 vCPUs (Intel Xeon).", "r²SCAN+rVV10 single point of a slab in our DFT code (12 atoms): 53 s on 16 vCPUs (Intel Xeon)."]}